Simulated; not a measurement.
{"material": "amorphous Si₅₇Y₄₃ oxynitride with 29% N", "family": "silicate, aluminate and oxynitride glasses", "design": {"Al": 0, "Mg": 0, "Sr": 0, "La": 0, "Y": 43, "Sc": 0, "Ta": 0, "Ti": 0, "nitrogen": 29}, "nominal_atomic_percent": {"Si": 22.27, "Y": 16.8, "O": 43.25, "N": 17.67}, "method": "One small cell of this glass, which a learned potential quenched from the melt. r²SCAN in the DFT code relaxed the atoms without spin, in a cell whose volume the potential had set, and HSE06 was run on the result. A gap lies between a cell's highest filled and lowest empty levels at Γ, so tail and defect states count. The formation energy is from the elements' crystals and O₂ and N₂ molecules, with no correction. The quench is many orders of magnitude faster than any real melt's, and the glass has no hydrogen or pores, so a deposited film may be denser or lighter. This composition may crystallise, unmix or lose nitrogen when it is really melted.", "check_against_measurements": "None of these values has been checked against measurements.", "atoms_in_the_cell": {"N": 14, "O": 36, "Si": 18, "Y": 14}, "shows_crystalline_order": false, "formation_energy_ev_per_atom": -2.747, "r2scan_gap_ev": 3.602, "hse06_gap_ev": 4.492, "relaxation": {"converged": true, "steps": 7, "energy_change_ev": -0.146, "largest_force_left_ev_per_angstrom": 0.033}, "structure_from_the_learned_potential": {"cubic_cell_side_angstrom": 10.239, "positions_angstrom": {"N": [[0.947, 10.084, 6.29], [5.314, 6.589, 3.796], [9.675, 9.231, 0.457], [8.082, 3.637, 4.426], [6.15, 8.824, 5.602], [1.695, 8.124, 1.465], [0.764, 7.318, 6.692], [7.062, 0.986, 4.969], [2.168, 4.698, 6.86], [6.642, 5.009, 1.095], [1.568, 9.06, 8.932], [3.552, 4.014, 4.262], [4.578, 0.077, 0.711], [5.406, 2.827, 2.425]], "O": [[2.705, 2.803, 1.853], [6.903, 5.644, 8.644], [2.703, 6.483, 3.323], [4.261, 2.849, 6.659], [1.379, 5.24, 1.438], [8.359, 3.783, 9.827], [8.375, 8.486, 8.432], [10.016, 5.074, 7.844], [7.434, 9.148, 3.229], [0.107, 2.952, 1.397], [0.009, 5.242, 5.078], [1.274, 1.545, 8.468], [5.076, 8.439, 8.749], [8.839, 8.967, 5.558], [8.62, 5.92, 3.247], [7.803, 6.082, 5.885], [1.936, 2.303, 5.578], [3.866, 1.191, 3.764], [4.676, 6.875, 6.417], [8.49, 0.888, 9.108], [4.177, 5.006, 1.85], [8.697, 6.398, 0.326], [4.987, 3.13, 10.038], [7.927, 1.61, 1.876], [3.34, 0.095, 7.518], [0.689, 0.861, 3.788], [5.12, 7.672, 0.996], [1.66, 0.474, 1.012], [3.731, 8.847, 4.841], [9.558, 1.956, 5.943], [7.472, 2.841, 7.021], [0.734, 8.419, 4.166], [7.005, 9.272, 0.279], [1.982, 6.338, 9.071], [2.025, 3.72, 9.714], [4.1, 5.202, 8.741]], "Si": [[8.553, 5.214, 4.784], [5.353, 8.995, 0.029], [7.938, 2.356, 5.51], [3.999, 5.547, 3.495], [2.547, 4.87, 8.562], [1.156, 9.265, 0.342], [0.7, 1.278, 5.354], [5.333, 3.953, 1.189], [7.473, 9.556, 4.838], [8.403, 9.62, 9.635], [3.869, 2.721, 3.117], [2.996, 3.529, 5.846], [1.692, 0.13, 7.819], [0.221, 8.613, 5.704], [4.962, 7.717, 5.023], [0.649, 5.602, 6.565], [7.688, 5.247, 10.008], [1.496, 3.692, 1.103]], "Y": [[6.117, 0.683, 2.328], [9.436, 2.658, 8.309], [3.278, 1.513, 9.99], [3.158, 6.654, 0.797], [0.566, 6.659, 2.898], [6.942, 7.127, 2.183], [8.201, 3.678, 2.148], [4.725, 0.563, 5.8], [5.739, 3.837, 8.055], [3.156, 7.856, 7.633], [10.111, 7.175, 8.999], [6.812, 7.41, 7.3], [2.434, 9.539, 3.157], [9.826, 0.803, 1.897]]}}, "structure_relaxed_by_dft": {"cubic_cell_side_angstrom": 10.239, "positions_angstrom": {"N": [[0.97, 10.094, 6.314], [5.297, 6.606, 3.777], [9.675, 9.267, 0.443], [8.12, 3.638, 4.386], [6.148, 8.841, 5.551], [1.69, 8.123, 1.469], [0.762, 7.337, 6.706], [7.081, 0.992, 4.92], [2.158, 4.74, 6.864], [6.652, 4.982, 1.122], [1.632, 9.075, 8.966], [3.539, 4.016, 4.276], [4.596, 0.042, 0.716], [5.365, 2.798, 2.452]], "O": [[2.687, 2.785, 1.866], [6.862, 5.677, 8.654], [2.695, 6.489, 3.375], [4.258, 2.888, 6.672], [1.346, 5.209, 1.474], [8.275, 3.771, 9.752], [8.393, 8.455, 8.436], [9.986, 5.11, 7.838], [7.476, 9.152, 3.204], [0.118, 2.906, 1.3], [0.017, 5.276, 5.07], [1.244, 1.538, 8.505], [5.082, 8.443, 8.725], [8.85, 8.992, 5.559], [8.64, 5.929, 3.236], [7.811, 6.084, 5.856], [1.918, 2.336, 5.63], [3.811, 1.178, 3.803], [4.693, 6.866, 6.399], [8.417, 0.844, 9.035], [4.161, 4.997, 1.869], [8.706, 6.342, 0.321], [4.972, 3.119, 10.067], [7.947, 1.664, 1.818], [3.356, 0.165, 7.55], [0.702, 0.878, 3.822], [5.133, 7.64, 0.963], [1.659, 0.446, 1.064], [3.702, 8.832, 4.905], [9.556, 1.956, 5.944], [7.441, 2.838, 6.971], [0.725, 8.434, 4.179], [7.005, 9.258, 0.28], [2.012, 6.342, 9.086], [2.075, 3.742, 9.726], [4.122, 5.182, 8.7]], "Si": [[8.564, 5.216, 4.761], [5.361, 8.97, 0.012], [7.944, 2.361, 5.471], [3.99, 5.542, 3.494], [2.565, 4.878, 8.562], [1.145, 9.27, 0.347], [0.71, 1.289, 5.383], [5.33, 3.938, 1.221], [7.49, 9.566, 4.814], [8.387, 9.598, 9.622], [3.839, 2.703, 3.144], [2.984, 3.558, 5.87], [1.708, 0.143, 7.847], [0.225, 8.637, 5.725], [4.963, 7.718, 5.019], [0.628, 5.624, 6.565], [7.653, 5.245, 9.996], [1.51, 3.684, 1.088]], "Y": [[6.168, 0.696, 2.29], [9.38, 2.608, 8.303], [3.278, 1.461, 10.038], [3.152, 6.658, 0.81], [0.568, 6.667, 2.921], [6.933, 7.125, 2.188], [8.312, 3.72, 2.107], [4.743, 0.549, 5.791], [5.765, 3.829, 8.083], [3.159, 7.839, 7.593], [10.121, 7.163, 9.003], [6.819, 7.411, 7.275], [2.418, 9.53, 3.181], [9.815, 0.783, 1.941]]}}, "run_times": ["a learned potential's quench at 7 K/ps in LAMMPS, 4 melts to a run, 4 runs (399 to 402 atoms): 3,242 to 3,300 s each on 4 vCPUs (AMD EPYC).", "a learned potential's quench of 6 small cells in LAMMPS (82 atoms): 191 s on 4 vCPUs (AMD EPYC).", "r²SCAN relaxation, 6 runs (79 to 82 atoms): 39 to 62 s each on 16 vCPUs (Intel Xeon).", "r²SCAN single point, 6 runs (79 to 82 atoms): 6 to 14 s each on 16 vCPUs (Intel Xeon).", "HSE06 single point, 6 runs (79 to 82 atoms): 13 to 42 s each on 16 vCPUs (AMD EPYC, Intel Xeon)."]}